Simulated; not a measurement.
{"material": "P6₃/mmc InGaO₃(11-20) on C2/m Al₂O₃(100)", "family": "junctions of semiconductors and insulators", "design": {"substrate": "Al2O3 C2/m", "film": "InGaO3", "fit": 1}, "method": "One abrupt interface between two stoichiometric slabs in vacuum, at 0 K, with the film strained to the substrate. Indices are on the axes of each space group's standard setting. Each crystal was relaxed beforehand in r²SCAN+rVV10 in VASP. The learned potential PET-MAD ranked its faces and endings, and with D3 chose the arrangement, and but for magnetic metals and some other magnets set the film's thinning and inner displacements and each slab's far face, which DFT holds as they are. r²SCAN+rVV10 in our DFT code (PAW, 480 eV, dipole correction) relaxed up to 6 Å on each side of the interface, and the same atoms of each slab alone, for up to three pairs of endings. The values are those of the pair with the highest work of separation less the cost of its two cuts, which is the potential's less what the bare slabs gain in DFT. Band edges are those of the unstrained bulk crystals in HSE06, plus any spin–orbit shift from r²SCAN in VASP, lined up by the atoms' potentials in each slab's middle, and followed to the interface along any field there.", "check_against_measurements": {"summary": "The valence offsets were compared with published measurements on 103 pairs, whatever face was measured, and the conduction offsets on 40, many of them derived from measured gaps. They were 0.91 and 0.93 eV off (root mean square). Half of the valence offsets were within 0.38 eV, but 19 missed by over 1 eV, and the worst by 3.9 eV. Sorted afterwards, those with a face that is said to be made neutral by a partly filled plane, or with a warning of a field, did no better than predicting no change, and those with a gap of over 6 eV were about 1.2 eV off. The work and the dipole are unchecked. About a fifth of the library was added after this comparison: most of its magnets, ordered alloys and semimetals, every crystal of over 24 atoms, and those with Pr, Nd or a noble gas.", "properties": {"valence offset": {"bar": "missed, with a mean error in a change of 0.92 eV, against a bar of 0.35 and 1.76 for predicting no change", "least_change_taken_as_resolved": "0.95 eV"}, "conduction offset": {"bar": "missed, with a mean error in a change of 0.70 eV, against a bar of 0.35 and 1.42 for predicting no change", "least_change_taken_as_resolved": "0.95 eV"}}}, "known_limit": "Our DFT code often warns that a k-mesh, which is shifted off Γ, lacks the crystal's symmetry. For 107 bulk crystals with that warning, the HSE06 gaps were within 0.1 eV of VASP's. Its effect on the slabs is untested.", "warnings": ["Nothing tests how far the two crystals would react in time, or whether this interface could be grown. Other faces, endings or oxygen contents can give very different values."], "caution": "Some of these results are doubtful; see the notes after them.", "substrate": {"formula": "Al2O3", "space_group": "C2/m", "lattice_lengths_A": [11.754, 2.903, 5.61], "face": "(100)", "cells_in_the_ending": 1, "outer_planes_before_relaxing": "AlO₂, Al at 0.9 Å, O₂ at 2.0 Å", "on_the_relaxed_bare_face": "each element's outermost atom lies at a depth of 0.0 Å for O and 0.3 Å for Al", "hse06_gap_eV": 6.64, "r2scan_rvv10_gap_without_spin_orbit_coupling_eV": 5.57, "spin_orbit_coupling_included": false, "bare_ionisation_energy_eV": 7.94, "bare_electron_affinity_eV": 1.3}, "film": {"formula": "InGaO3", "space_group": "P6_3/mmc", "lattice_lengths_A": [3.322, 3.322, 12.027], "face": "(11-20)", "cells_in_the_ending": 1, "outer_planes_before_relaxing": "In₂Ga₂O₆, In₂Ga₂O₆ at 1.7 Å", "on_the_relaxed_bare_face": "each element's outermost atom lies at a depth of 0.0 Å for O, 0.2 Å for In and 0.3 Å for Ga", "note": "The lattice lengths are the unstrained crystal's, and the bare levels the strained film's.", "hse06_gap_eV": 3.3, "r2scan_rvv10_gap_without_spin_orbit_coupling_eV": 2.19, "spin_orbit_coupling_included": true, "bare_ionisation_energy_eV": 7.22, "bare_electron_affinity_eV": 3.92}, "fit": "1 cell of InGaO₃(11-20) on 4 of Al₂O₃(100), with [1-100] along [001], in 65.1 Å² and 270 atoms; the film is strained by −2.5% and −3.5% in the plane and +3.4% along its normal", "values": {"valence_offset_eV": -0.26, "conduction_offset_eV": -3.6, "work_of_separation_J_per_m2": 1.19, "shortest_distance_across_A": 1.85, "interface_dipole_eV": -0.98, "alignment": "staggered (type II), with the lower conduction edge in InGaO₃ and the higher valence edge in Al₂O₃"}, "standard_errors": {}, "definitions": {"valence_offset_eV": "The film's valence edge less the substrate's.", "conduction_offset_eV": "The film's conduction edge less the substrate's.", "work_of_separation_J_per_m2": "The energy to part the interface into two relaxed slabs, with the film still strained.", "shortest_distance_across_A": "The shortest distance between an atom of the substrate and one of the film.", "interface_dipole_eV": "How far joining raises the film's levels against the substrate's, from where a common vacuum level puts them."}, "search": ["the learned potential PET-MAD, with D3's dispersion, relaxed 32 placings, and has a work of separation of 1.15 J/m² for this one", "Al₂O₃ ends, before relaxing and in one cell of its face, in AlO₂, Al at 0.9 Å, O₂ at 2.0 Å", "InGaO₃ ends, before relaxing and in one cell of its face, in In₂Ga₂O₆, In₂Ga₂O₆ at 1.7 Å"], "other_endings": [], "bonding": "shortest distance across 1.85 Å (O–Al, the film's atom first); contacts within 1.17 times their covalent radii and 0.7 Å of both atoms' shortest: O–Al 6.1 per nm² at 1.85–2.03 Å, In–O 3.1 per nm² at 2.16–2.19 Å", "structure": {"cell_A": [[0.0, 5.61, 0.0], [-11.611, 0.0, 0.0], [0.0, 0.0, 53.76]], "symbols": "O O Al Al O O Al Al O O O O Al Al O O Al Al O O O O Al Al O O Al Al O O O O Al Al O O Al Al O O O O Al Al O O Al Al O O O O Al Al O O Al Al O O O O Al Al O O Al Al O O O O Al Al O O Al Al O O O O Al Al O O Al Al O O O O Al Al O O Al Al O O O O Al Al O O Al Al O O O O Al Al O O Al Al O O O O Al Al O O Al Al O O O O Al Al O O Al Al O O O O Al Al O O Al Al O O O O Al Al O O Al Al O O In In Ga Ga O O O O O O In In Ga Ga O O O O O O In In Ga Ga O O O O O O In In Ga Ga O O O O O O In In Ga Ga O O O O O O In In Ga Ga O O O O O O In In Ga Ga O O O O O O In In Ga Ga O O O O O O In In Ga Ga O O O O O O In In Ga Ga O O O O O O In In Ga Ga O O O O O O", "substrate_atoms": 160, "positions_from_the_learned_potential_A": [[-7.26, 1.14, 6.7], [-7.26, 4.31, 6.72], [-8.71, 5.53, 6.96], [-7.26, 2.72, 7.54], [-8.71, 2.7, 8.55], [-8.71, 5.56, 8.77], [-7.26, 5.52, 9.74], [-8.71, 2.8, 10.43], [-7.26, 3.97, 10.52], [-7.26, 1.45, 10.63], [-8.71, 2.64, 12.38], [-5.81, 0.11, 12.51], [-7.26, 1.28, 12.55], [-8.71, 4.16, 13.32], [-7.26, 4.11, 14.3], [-7.26, 1.41, 14.41], [-8.71, 1.36, 15.39], [-7.26, 4.23, 16.16], [-8.71, 5.41, 16.2], [-5.81, 2.88, 16.33], [-7.26, 4.06, 18.08], [-7.26, 1.53, 18.21], [-8.71, 2.71, 18.25], [-7.26, 5.59, 19.02], [-8.71, 5.54, 20.0], [-8.71, 2.83, 20.11], [-7.26, 2.78, 21.09], [-8.71, 0.05, 21.86], [-7.26, 1.23, 21.9], [-7.26, 4.31, 22.03], [-8.71, 5.49, 23.78], [-5.81, 2.98, 23.89], [-7.27, 4.14, 23.94], [-8.7, 1.4, 24.76], [-7.23, 1.43, 25.73], [-7.29, 4.3, 25.78], [-5.8, 4.4, 26.67], [-7.24, 1.5, 27.63], [-5.84, 2.93, 27.67], [-5.78, 0.23, 27.69], [-4.35, 1.14, 6.7], [-4.35, 4.31, 6.72], [-5.81, 5.53, 6.96], [-4.35, 2.72, 7.54], [-5.81, 2.7, 8.55], [-5.8, 5.56, 8.77], [-4.35, 5.52, 9.74], [-5.8, 2.8, 10.43], [-4.35, 3.97, 10.52], [-4.35, 1.45, 10.63], [-5.81, 2.64, 12.38], [-2.9, 0.11, 12.51], [-4.35, 1.28, 12.55], [-5.81, 4.16, 13.32], [-4.35, 4.11, 14.3], [-4.35, 1.41, 14.41], [-5.81, 1.36, 15.39], [-4.35, 4.23, 16.16], [-5.81, 5.41, 16.2], [-2.9, 2.88, 16.33], [-4.35, 4.06, 18.08], [-4.35, 1.53, 18.21], [-5.81, 2.71, 18.25], [-4.35, 5.59, 19.02], [-5.81, 5.54, 20.0], [-5.81, 2.83, 20.11], [-4.35, 2.78, 21.09], [-5.81, 0.05, 21.86], [-4.35, 1.23, 21.9], [-4.35, 4.31, 22.03], [-5.8, 5.51, 23.79], [-2.91, 2.92, 23.87], [-4.34, 4.13, 23.94], [-5.8, 1.44, 24.72], [-4.37, 1.44, 25.74], [-4.32, 4.26, 25.78], [-2.91, 4.21, 26.84], [-4.34, 1.43, 27.66], [-2.86, 2.66, 27.71], [-2.96, 0.14, 27.68], [-1.45, 1.14, 6.7], [-1.45, 4.31, 6.72], [-2.9, 5.53, 6.96], [-1.45, 2.72, 7.54], [-2.9, 2.7, 8.55], [-2.9, 5.56, 8.77], [-1.45, 5.52, 9.74], [-2.9, 2.8, 10.43], [-1.45, 3.97, 10.52], [-1.45, 1.45, 10.63], [-2.9, 2.64, 12.38], [-0.0, 0.11, 12.51], [-1.45, 1.28, 12.55], [-2.9, 4.16, 13.32], [-1.45, 4.11, 14.3], [-1.45, 1.41, 14.41], [-2.9, 1.36, 15.39], [-1.45, 4.23, 16.16], [-2.9, 5.41, 16.2], [-0.0, 2.88, 16.33], [-1.45, 4.06, 18.08], [-1.45, 1.53, 18.21], [-2.9, 2.71, 18.25], [-1.45, 5.59, 19.02], [-2.9, 5.54, 20.0], [-2.9, 2.83, 20.11], [-1.45, 2.78, 21.09], [-2.9, 0.05, 21.86], [-1.45, 1.23, 21.9], [-1.45, 4.31, 22.03], [-2.9, 5.49, 23.78], [-11.61, 2.92, 23.92], [-1.46, 4.1, 23.94], [-2.9, 1.39, 24.76], [-1.44, 1.32, 25.73], [-1.49, 4.16, 25.78], [-11.61, 4.01, 26.67], [-1.44, 1.29, 27.63], [-11.58, 2.55, 27.65], [-0.04, 5.46, 27.69], [-10.16, 1.14, 6.7], [-10.16, 4.31, 6.72], [-11.61, 5.53, 6.96], [-10.16, 2.72, 7.54], [-11.61, 2.7, 8.55], [-11.61, 5.56, 8.77], [-10.16, 5.52, 9.74], [-11.61, 2.8, 10.43], [-10.16, 3.97, 10.52], [-10.16, 1.45, 10.63], [-11.61, 2.64, 12.38], [-8.71, 0.11, 12.51], [-10.16, 1.28, 12.55], [0.0, 4.16, 13.32], [-10.16, 4.11, 14.3], [-10.16, 1.41, 14.41], [0.0, 1.36, 15.39], [-10.16, 4.23, 16.16], [0.0, 5.41, 16.2], [-8.71, 2.88, 16.33], [-10.16, 4.06, 18.08], [-10.16, 1.53, 18.21], [0.0, 2.71, 18.25], [-10.16, 5.59, 19.02], [0.0, 5.54, 20.0], [0.0, 2.83, 20.11], [-10.16, 2.78, 21.09], [0.0, 0.05, 21.86], [-10.16, 1.23, 21.9], [-10.16, 4.31, 22.03], [-0.0, 5.46, 23.78], [-8.71, 2.93, 23.88], [-10.15, 4.11, 23.94], [-11.6, 1.36, 24.74], [-10.16, 1.3, 25.74], [-10.13, 4.2, 25.78], [-8.71, 4.21, 26.83], [-10.14, 1.37, 27.65], [-8.76, 2.65, 27.65], [-8.66, 0.14, 27.73], [-5.25, 4.27, 46.85], [-11.05, 4.16, 46.85], [-2.65, 2.68, 46.76], [-8.45, 0.14, 46.76], [-3.0, 4.5, 46.92], [-8.81, 3.93, 46.92], [-4.48, 2.32, 47.03], [-6.61, 0.24, 47.06], [-10.29, 0.5, 47.04], [-0.81, 2.58, 47.06], [-5.71, 1.42, 45.35], [-11.52, 1.4, 45.35], [-2.68, 5.28, 45.23], [-8.49, 3.15, 45.23], [-2.52, 1.56, 45.22], [-8.33, 1.25, 45.22], [-4.6, 5.29, 45.07], [-6.56, 3.34, 45.34], [-10.4, 3.14, 45.07], [-0.76, 5.09, 45.34], [-5.64, 4.22, 43.51], [-11.45, 4.2, 43.52], [-2.7, 2.41, 43.49], [-8.5, 0.41, 43.49], [-2.61, 4.33, 43.54], [-8.42, 4.1, 43.54], [-4.6, 2.36, 43.58], [-6.6, 0.51, 43.49], [-10.4, 0.46, 43.58], [-0.79, 2.3, 43.49], [-5.59, 1.41, 41.81], [-11.39, 1.41, 41.81], [-2.68, 5.18, 41.81], [-8.49, 3.25, 41.81], [-2.68, 1.48, 41.81], [-8.49, 1.35, 41.81], [-4.59, 5.14, 41.81], [-6.58, 3.29, 41.81], [-10.4, 3.31, 41.81], [-0.78, 5.11, 41.81], [-5.59, 4.22, 40.1], [-11.39, 4.21, 40.1], [-2.68, 2.37, 40.1], [-8.49, 0.45, 40.1], [-2.68, 4.28, 40.1], [-8.49, 4.15, 40.1], [-4.59, 2.34, 40.1], [-6.58, 0.49, 40.1], [-10.4, 0.51, 40.1], [-0.78, 2.31, 40.1], [-5.59, 1.41, 38.38], [-11.39, 1.41, 38.38], [-2.68, 5.18, 38.38], [-8.49, 3.25, 38.38], [-2.68, 1.48, 38.38], [-8.49, 1.35, 38.38], [-4.59, 5.14, 38.38], [-6.58, 3.29, 38.38], [-10.4, 3.31, 38.38], [-0.78, 5.11, 38.38], [-5.59, 4.22, 36.66], [-11.39, 4.21, 36.66], [-2.68, 2.37, 36.66], [-8.49, 0.45, 36.66], [-2.68, 4.28, 36.66], [-8.49, 4.15, 36.66], [-4.59, 2.34, 36.66], [-6.58, 0.49, 36.66], [-10.4, 0.51, 36.66], [-0.78, 2.31, 36.66], [-5.59, 1.41, 34.94], [-11.39, 1.41, 34.95], [-2.68, 5.18, 34.95], [-8.49, 3.25, 34.94], [-2.68, 1.48, 34.95], [-8.49, 1.35, 34.95], [-4.59, 5.14, 34.95], [-6.58, 3.29, 34.94], [-10.4, 3.31, 34.95], [-0.78, 5.11, 34.95], [-5.51, 4.14, 33.21], [-11.31, 4.29, 33.21], [-2.66, 2.37, 33.28], [-8.46, 0.45, 33.28], [-2.8, 4.29, 33.21], [-8.6, 4.14, 33.21], [-4.57, 2.28, 33.32], [-6.55, 0.39, 33.13], [-10.38, 0.54, 33.32], [-0.74, 2.43, 33.13], [-5.35, 1.24, 31.5], [-11.15, 1.58, 31.5], [-2.65, 5.12, 31.52], [-8.44, 3.31, 31.52], [-2.96, 1.37, 31.68], [-8.76, 1.45, 31.68], [-4.65, 4.88, 31.14], [-6.52, 2.98, 31.71], [-10.46, 3.56, 31.15], [-0.71, 5.45, 31.72], [-5.96, 3.63, 29.74], [-0.15, 4.8, 29.75], [-2.68, 2.26, 29.96], [-8.49, 0.56, 29.96], [-2.08, 3.95, 30.18], [-7.88, 4.48, 30.18], [-4.47, 1.97, 29.6], [-7.11, 1.62, 29.48], [-10.28, 0.86, 29.6], [-1.3, 1.21, 29.48]], "relaxed_positions_A": [[-7.26, 1.14, 6.7], [-7.26, 4.31, 6.72], [-8.71, 5.53, 6.96], [-7.26, 2.72, 7.54], [-8.71, 2.7, 8.55], [-8.71, 5.56, 8.77], [-7.26, 5.52, 9.74], [-8.71, 2.8, 10.43], [-7.26, 3.97, 10.52], [-7.26, 1.45, 10.63], [-8.71, 2.64, 12.38], [-5.81, 0.11, 12.51], [-7.26, 1.28, 12.55], [-8.71, 4.16, 13.32], [-7.26, 4.11, 14.3], [-7.26, 1.41, 14.41], [-8.71, 1.36, 15.39], [-7.26, 4.23, 16.16], [-8.71, 5.41, 16.2], [-5.81, 2.88, 16.33], [-7.26, 4.06, 18.08], [-7.26, 1.53, 18.21], [-8.71, 2.71, 18.25], [-7.26, 5.59, 19.02], [-8.71, 5.54, 20.0], [-8.71, 2.83, 20.11], [-7.26, 2.78, 21.09], [-8.71, 0.05, 21.86], [-7.26, 1.23, 21.9], [-7.26, 4.31, 22.03], [-8.71, 5.49, 23.79], [-5.81, 2.98, 23.9], [-7.27, 4.14, 23.95], [-8.71, 1.4, 24.77], [-7.24, 1.42, 25.75], [-7.29, 4.29, 25.79], [-5.8, 4.39, 26.68], [-7.24, 1.5, 27.64], [-5.84, 2.92, 27.67], [-5.78, 0.22, 27.7], [-4.35, 1.14, 6.7], [-4.35, 4.31, 6.72], [-5.81, 5.53, 6.96], [-4.35, 2.72, 7.54], [-5.81, 2.7, 8.55], [-5.8, 5.56, 8.77], [-4.35, 5.52, 9.74], [-5.8, 2.8, 10.43], [-4.35, 3.97, 10.52], [-4.35, 1.45, 10.63], [-5.81, 2.64, 12.38], [-2.9, 0.11, 12.51], [-4.35, 1.28, 12.55], [-5.81, 4.16, 13.32], [-4.35, 4.11, 14.3], [-4.35, 1.41, 14.41], [-5.81, 1.36, 15.39], [-4.35, 4.23, 16.16], [-5.81, 5.41, 16.2], [-2.9, 2.88, 16.33], [-4.35, 4.06, 18.08], [-4.35, 1.53, 18.21], [-5.81, 2.71, 18.25], [-4.35, 5.59, 19.02], [-5.81, 5.54, 20.0], [-5.81, 2.83, 20.11], [-4.35, 2.78, 21.09], [-5.81, 0.05, 21.86], [-4.35, 1.23, 21.9], [-4.35, 4.31, 22.03], [-5.8, 5.51, 23.8], [-2.91, 2.92, 23.89], [-4.34, 4.13, 23.94], [-5.8, 1.44, 24.73], [-4.37, 1.44, 25.75], [-4.32, 4.26, 25.79], [-2.91, 4.22, 26.84], [-4.34, 1.43, 27.66], [-2.86, 2.66, 27.72], [-2.96, 0.14, 27.69], [-1.45, 1.14, 6.7], [-1.45, 4.31, 6.72], [-2.9, 5.53, 6.96], [-1.45, 2.72, 7.54], [-2.9, 2.7, 8.55], [-2.9, 5.56, 8.77], [-1.45, 5.52, 9.74], [-2.9, 2.8, 10.43], [-1.45, 3.97, 10.52], [-1.45, 1.45, 10.63], [-2.9, 2.64, 12.38], [0.0, 0.11, 12.51], [-1.45, 1.28, 12.55], [-2.9, 4.16, 13.32], [-1.45, 4.11, 14.3], [-1.45, 1.41, 14.41], [-2.9, 1.36, 15.39], [-1.45, 4.23, 16.16], [-2.9, 5.41, 16.2], [0.0, 2.88, 16.33], [-1.45, 4.06, 18.08], [-1.45, 1.53, 18.21], [-2.9, 2.71, 18.25], [-1.45, 5.59, 19.02], [-2.9, 5.54, 20.0], [-2.9, 2.83, 20.11], [-1.45, 2.78, 21.09], [-2.9, 0.05, 21.86], [-1.45, 1.23, 21.9], [-1.45, 4.31, 22.03], [-2.9, 5.49, 23.79], [-11.61, 2.92, 23.94], [-1.46, 4.1, 23.94], [-2.91, 1.39, 24.77], [-1.44, 1.32, 25.74], [-1.49, 4.17, 25.79], [-11.61, 4.02, 26.67], [-1.44, 1.29, 27.64], [-11.58, 2.56, 27.66], [-0.03, 5.47, 27.69], [-10.16, 1.14, 6.7], [-10.16, 4.31, 6.72], [-11.61, 5.53, 6.96], [-10.16, 2.72, 7.54], [-11.61, 2.7, 8.55], [-11.61, 5.56, 8.77], [-10.16, 5.52, 9.74], [-11.61, 2.8, 10.43], [-10.16, 3.97, 10.52], [-10.16, 1.45, 10.63], [-11.61, 2.64, 12.38], [-8.71, 0.11, 12.51], [-10.16, 1.28, 12.55], [0.0, 4.16, 13.32], [-10.16, 4.11, 14.3], [-10.16, 1.41, 14.41], [0.0, 1.36, 15.39], [-10.16, 4.23, 16.16], [0.0, 5.41, 16.2], [-8.71, 2.88, 16.33], [-10.16, 4.06, 18.08], [-10.16, 1.53, 18.21], [0.0, 2.71, 18.25], [-10.16, 5.59, 19.02], [0.0, 5.54, 20.0], [0.0, 2.83, 20.11], [-10.16, 2.78, 21.09], [0.0, 0.05, 21.86], [-10.16, 1.23, 21.9], [-10.16, 4.31, 22.03], [-0.0, 5.46, 23.79], [-8.71, 2.93, 23.9], [-10.15, 4.11, 23.94], [-11.61, 1.36, 24.75], [-10.17, 1.3, 25.75], [-10.13, 4.2, 25.79], [-8.71, 4.21, 26.84], [-10.15, 1.36, 27.66], [-8.76, 2.65, 27.66], [-8.67, 0.14, 27.74], [-5.25, 4.26, 46.86], [-11.05, 4.16, 46.86], [-2.65, 2.68, 46.77], [-8.45, 0.14, 46.77], [-3.0, 4.5, 46.92], [-8.81, 3.93, 46.92], [-4.48, 2.32, 47.04], [-6.61, 0.23, 47.07], [-10.29, 0.5, 47.04], [-0.8, 2.58, 47.07], [-5.71, 1.42, 45.36], [-11.52, 1.4, 45.36], [-2.68, 5.28, 45.24], [-8.48, 3.15, 45.24], [-2.52, 1.56, 45.23], [-8.33, 1.25, 45.23], [-4.6, 5.29, 45.08], [-6.56, 3.34, 45.35], [-10.4, 3.14, 45.08], [-0.75, 5.09, 45.35], [-5.64, 4.22, 43.52], [-11.45, 4.2, 43.52], [-2.7, 2.41, 43.49], [-8.5, 0.41, 43.49], [-2.61, 4.33, 43.55], [-8.42, 4.1, 43.55], [-4.6, 2.36, 43.58], [-6.6, 0.51, 43.49], [-10.4, 0.46, 43.58], [-0.79, 2.3, 43.49], [-5.59, 1.41, 41.82], [-11.39, 1.41, 41.82], [-2.68, 5.18, 41.82], [-8.49, 3.25, 41.82], [-2.68, 1.47, 41.82], [-8.49, 1.35, 41.82], [-4.59, 5.14, 41.82], [-6.58, 3.29, 41.82], [-10.4, 3.31, 41.82], [-0.78, 5.11, 41.82], [-5.59, 4.21, 40.1], [-11.39, 4.21, 40.1], [-2.68, 2.37, 40.1], [-8.49, 0.45, 40.1], [-2.68, 4.28, 40.1], [-8.49, 4.15, 40.1], [-4.59, 2.33, 40.1], [-6.58, 0.48, 40.1], [-10.4, 0.51, 40.1], [-0.78, 2.31, 40.1], [-5.59, 1.41, 38.38], [-11.39, 1.41, 38.38], [-2.68, 5.18, 38.38], [-8.49, 3.25, 38.38], [-2.68, 1.47, 38.38], [-8.49, 1.35, 38.38], [-4.59, 5.14, 38.38], [-6.58, 3.29, 38.38], [-10.4, 3.31, 38.39], [-0.78, 5.11, 38.38], [-5.59, 4.21, 36.67], [-11.39, 4.21, 36.67], [-2.68, 2.37, 36.67], [-8.49, 0.45, 36.67], [-2.68, 4.28, 36.67], [-8.49, 4.15, 36.67], [-4.59, 2.33, 36.67], [-6.58, 0.48, 36.67], [-10.4, 0.51, 36.67], [-0.78, 2.31, 36.67], [-5.59, 1.41, 34.95], [-11.39, 1.41, 34.95], [-2.68, 5.18, 34.95], [-8.49, 3.25, 34.95], [-2.68, 1.47, 34.95], [-8.49, 1.35, 34.95], [-4.59, 5.14, 34.95], [-6.58, 3.29, 34.95], [-10.4, 3.31, 34.95], [-0.78, 5.11, 34.95], [-5.51, 4.14, 33.21], [-11.31, 4.29, 33.21], [-2.66, 2.37, 33.27], [-8.46, 0.45, 33.28], [-2.8, 4.29, 33.22], [-8.6, 4.14, 33.22], [-4.56, 2.28, 33.33], [-6.55, 0.39, 33.14], [-10.37, 0.55, 33.33], [-0.74, 2.43, 33.14], [-5.35, 1.23, 31.5], [-11.16, 1.59, 31.5], [-2.64, 5.12, 31.53], [-8.44, 3.3, 31.53], [-2.95, 1.37, 31.68], [-8.76, 1.45, 31.68], [-4.64, 4.87, 31.15], [-6.52, 2.98, 31.72], [-10.45, 3.56, 31.15], [-0.72, 5.45, 31.73], [-5.96, 3.62, 29.74], [-0.16, 4.81, 29.75], [-2.69, 2.26, 29.96], [-8.49, 0.56, 29.96], [-2.07, 3.94, 30.2], [-7.87, 4.48, 30.2], [-4.47, 1.97, 29.61], [-7.12, 1.62, 29.48], [-10.28, 0.86, 29.61], [-1.3, 1.21, 29.49]], "largest_force_eV_per_A": 0.079}, "notes_on_the_results": {"warnings": ["The joined cell has rearranged, moving an atom of O in InGaO₃ by 1.3 Å, and another search could end elsewhere."]}, "run_times": ["structure search with the learned potential PET-MAD and D3 (270 atoms): 904 s on 16 vCPUs (AMD EPYC).", "r²SCAN+rVV10 potentials and edges of a bulk crystal in our DFT code, 2 runs (10 atoms): 5 to 6 s each on 16 vCPUs (AMD EPYC, Intel Xeon).", "HSE06 band edges of a bulk crystal in our DFT code, 2 runs (10 atoms): 8 to 27 s each on 16 vCPUs (AMD EPYC, Intel Xeon).", "r²SCAN+rVV10 relaxation of a slab in our DFT code, 3 runs (110 to 270 atoms): 78 to 734 s each on 16 vCPUs (AMD EPYC).", "r²SCAN+rVV10 single point of a slab in our DFT code, 3 runs (110 to 270 atoms): 45 to 248 s each on 16 vCPUs (AMD EPYC)."]}